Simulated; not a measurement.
{"property": "nucleation of a metal on a surface: a small cluster, flat against heaped", "metal": "Ta", "atoms": 5, "substrate": "monolayer MoTe₂", "series": ["Ta clusters on monolayer MoTe₂, by the number of atoms", "Clusters of 5 atoms on monolayer MoTe₂, by the metal", "Clusters of 5 Ta atoms, by the substrate"], "slab": "It's one free-standing layer. Its cell has 48 atoms.", "method": "Plane-wave PAW DFT, with a dipole correction, a 2×2 k-mesh and 0.03 eV of Gaussian smearing, from which the energies are extrapolated to none. r²SCAN+rVV10 (cutoff 450 eV) chose the structures. PBEsol (420 eV) and rev-vdW-DF2 (420 eV) relaxed those again wherever they give a value, with no wider search. Each of these has its own lattice constant. In the DFT code each final energy had a search for lower electronic states with collinear spins, which doesn't try every magnetic order. There is no spin–orbit, zero-point or thermal term, and no vibrations were calculated. The free atom is in each method's lowest state, which needn't be the real atom's.", "search": "The learned potentials PET-MAD-S v1.6.0 and PET-OMat-S v1.0.0 (with D3) and a third one relaxed 470 random, grown and altered starts, and any that split or came within 4.3 Å of its periodic image was dropped. r²SCAN+rVV10 at 450 eV on a 1×1 k-mesh shifted off Γ began to relax 16 of their low structures, and went on with 4, of which 3 had the full settings. A potential also chose some of the relaxations' steps, but every structure here ends on DFT's own forces (at most 0.06 eV/Å, or 0.08 in the other relaxed methods).", "definitions": "A cluster is heaped if an atom sits on top of others, or stands over 1.2 Å above one and clearly further from the slab, so an upright one counts. Any other is called flat, and can be tilted, puckered or even three-dimensional. Either may be a saddle. One under which a bond of the slab has parted counts apart, as reacted. Reactions, alloying and defects weren't searched for. But for their difference, the energies are of the lower of flat and heaped, and a positive binding is a gain.", "known_errors": "This method missed our own marks against measurements. In r²SCAN+rVV10, dimers' binding on metals had a median error of 47% (0.09 eV; always guessing the measured median gives 34%), too strong in 6 of 14, with the right sign in 10 of 11 changes over 0.1 eV. Lone atoms' binding, nearly all on metals, had a median error of 26% (0.53 eV; always guessing the measured median gives 15%), too strong in 21 of 26, with the right sign in 48 of 62 changes over 0.1 eV. Whether the flat cluster of six is the lower gave the observed wetting in 50 of 59 pairs, and wrongly said 'wets' in 9 and 'does not wet' in 0, while guessing that metals alone are wetted gets 50. No nitride, silica or passivated face was among these. A search of twice the effort from another seed, on 25 random pairs of this sort, ended over 0.1 eV lower for 8 of 129 structures and as much higher for 1 (by at most 1.2 eV, or 11% of that one's binding against free atoms). It found 6 forms that the first hadn't, and missed 3. With a denser mesh (and a metal one layer thicker) or a wider sheet, the binding per atom of 12 clusters of four against free atoms moved by at most 0.09 eV (2%). Heaped less flat moved by at most 0.11 eV (10% of its mean size), but for one case whose new search missed the lowest heap, by 2.0 eV.", "doubts": ["Some of these results are doubtful; see the notes after them."], "note": "Its flat form's atoms differ in height by 0.9 Å, so that form isn't a level layer.", "energies_eV": {"heaped less flat, for the whole cluster (positive if flat is lower)": {"r²SCAN+rVV10": -2.15, "PBEsol": -1.96, "rev-vdW-DF2": -1.92}, "binding per atom, against lone adatoms": {"r²SCAN+rVV10": 2.8}, "binding of the last atom, against a lone adatom": {"r²SCAN+rVV10": 4.06}, "energy per atom over the bulk metal": {"r²SCAN+rVV10": 3.07, "PBEsol": 2.96, "rev-vdW-DF2": 2.91}, "binding per atom, against free atoms": {"r²SCAN+rVV10": 5.24, "PBEsol": 5.97, "rev-vdW-DF2": 5.35}, "binding against two clusters, of 3 and 2 atoms": {"r²SCAN+rVV10": 5.71, "PBEsol": 5.58, "rev-vdW-DF2": 5.61}}, "agreement_on_the_sign": {"heaped less flat, for the whole cluster (positive if flat is lower)": "all 3 methods agree", "binding per atom, against lone adatoms": "all 3 methods agree"}, "structures_in_r²SCAN+rVV10": {"surface_cell_ang": [[14.16, 0.0], [7.08, 12.26]], "flat": {"shape": "three-dimensional", "raised_atoms": 0, "distances_between_neighbours_ang": [2.49, 2.5, 2.54, 2.59, 2.71, 2.72, 2.72], "each_atom's_nearest_in_the_slab_ang": ["Te 2.77", "Te 2.77", "Te 2.70, Te 2.71, Te 2.91", "Te 2.65, Te 2.83, Te 2.97", "Te 2.89"], "heights_over_the_clean_slab's_highest_atom_but_H_ang": [2.63, 2.48, 1.7, 1.77, 2.5], "largest_move_of_a_slab_atom_but_H_ang": 0.31, "bader_charge_e": 1.52, "atoms'_Hirshfeld_moments_muB": [-0.1, 0.0, -1.0, 0.7, -0.4], "moment_of_the_cell_muB": -1.0, "highest_filled_and_lowest_empty_level_on_the_mesh_from_the_vacuum_eV": [-3.94, -3.67], "binding_within_the_cluster_lifted_off_and_frozen_eV": 18.19, "binding_of_that_frozen_cluster_to_the_slab_eV": 5.85, "distance_to_its_periodic_image_ang": 9.8, "atoms_from_its_middle_ang": ["Ta 0.48 1.64 0.41", "Ta 0.55 -0.94 0.27", "Ta 2.62 0.65 -0.52", "Ta -1.91 -1.86 -0.44", "Ta -1.74 0.51 0.28"], "nearest_slab_atoms_ang": ["Te -0.25 -1.13 -2.38", "Te 1.08 2.01 -2.27", "Te 3.08 -1.40 -2.23", "Te -4.09 -1.15 -2.12", "Te -2.29 1.81 -2.24", "Te 4.77 1.80 -2.11", "Te -2.26 -4.27 -2.14"]}, "heaped": {"shape": "three-dimensional", "raised_atoms": 1, "distances_between_neighbours_ang": [2.55, 2.55, 2.56, 2.58, 2.59, 2.6, 2.77, 3.13], "each_atom's_nearest_in_the_slab_ang": ["Te 4.14", "Te 2.74, Te 2.84, Te 2.93", "Te 2.74, Te 2.82, Te 2.94", "Te 3.12, Te 3.15", "Te 2.73, Te 2.97, Te 2.98"], "heights_over_the_clean_slab's_highest_atom_but_H_ang": [3.75, 1.75, 1.74, 2.65, 1.87], "largest_move_of_a_slab_atom_but_H_ang": 0.38, "bader_charge_e": 1.6, "atoms'_Hirshfeld_moments_muB": [0.1, 0.3, 0.3, 0.1, 0.2], "moment_of_the_cell_muB": 3.0, "highest_filled_and_lowest_empty_level_on_the_mesh_from_the_vacuum_eV": [-3.9, -3.61], "binding_within_the_cluster_lifted_off_and_frozen_eV": 21.32, "binding_of_that_frozen_cluster_to_the_slab_eV": 4.88, "distance_to_its_periodic_image_ang": 10.8, "atoms_from_its_middle_ang": ["Ta 0.29 -0.17 1.40", "Ta -0.97 -1.25 -0.60", "Ta 0.61 1.45 -0.61", "Ta -1.73 1.01 0.30", "Ta 1.79 -1.04 -0.48"], "nearest_slab_atoms_ang": ["Te 0.46 -0.28 -2.74", "Te 2.29 2.89 -2.37", "Te -1.34 -3.42 -2.39", "Te -3.19 -0.21 -2.21", "Te -1.41 2.85 -2.21", "Te 4.01 -0.23 -2.29", "Te 2.21 -3.39 -2.27"]}}, "lone_adatom": {"binding_against_the_free_atom_eV": {"r²SCAN+rVV10": 2.44}, "in_r²SCAN+rVV10": {"each_atom's_nearest_in_the_slab_ang": ["Te 2.68, Te 2.68, Te 2.68"], "heights_over_the_clean_slab's_highest_atom_but_H_ang": [1.62], "largest_move_of_a_slab_atom_but_H_ang": 0.14, "bader_charge_e": 0.6, "atoms'_Hirshfeld_moments_muB": [2.8], "moment_of_the_cell_muB": 5.0, "highest_filled_and_lowest_empty_level_on_the_mesh_from_the_vacuum_eV": [-4.37, -3.73]}}, "free_atom's_unpaired_electrons": {"r²SCAN+rVV10": 3.0, "PBEsol": 3.0, "rev-vdW-DF2": 3.0, "HSE06+D3(BJ)": 3.0}, "bulk_metal_cohesive_energy_eV": {"r²SCAN+rVV10": 8.31, "PBEsol": 8.93, "rev-vdW-DF2": 8.26}, "clean_slab_in_r²SCAN+rVV10": {"band_edges_from_the_vacuum_on_a_3x3_mesh_through_Gamma_eV": [-5.07, -3.9]}, "other_runs": "Those of the lone adatom, the clean slab and the other references are in this pair's record of two atoms, and each smaller cluster's in its own.", "notes_on_the_results": {"doubts": ["With 1 and 3 Ta a reacted structure lies lower in r²SCAN+rVV10, so the intact ones that the energies use are only metastable.", "The program questioned the state or energy of the lone adatom in r²SCAN+rVV10 (unconfirmed_state)."]}, "run_times": ["relaxations with a learned potential, and not DFT, 5 runs (53 atoms): 1 to 19 s each on one shared H100.", "search for a cluster's structures on the learned potential PET-MAD-S v1.6.0 (53 atoms): 272 s on 8 vCPUs (AMD EPYC).", "search for a cluster's structures on the learned potential PET-OMat-S v1.0.0 (53 atoms): 181 s on 8 vCPUs (Intel Xeon).", "r²SCAN+rVV10 points of a first look at a cluster, in the DFT code, 9 runs (53 atoms): 307 to 1,238 s each on 8 vCPUs (AMD EPYC, AMD EPYC 9755, Intel Xeon).", "r²SCAN+rVV10 points of a first look at a cluster (first steps chosen on PET-MAD-S v1.6.0, corrected to them), in the DFT code, 3 runs (53 atoms): 606 to 1,143 s each on 8 vCPUs (AMD EPYC 9755, Intel Xeon).", "r²SCAN+rVV10 points of a first look at a cluster (first steps chosen on PET-OMat-S v1.0.0, corrected to them), in the DFT code, 4 runs (53 atoms): 258 to 1,586 s each on 8 vCPUs (AMD EPYC, AMD EPYC 9755, Intel Xeon).", "r²SCAN+rVV10 points that relax a cluster, in the DFT code, 3 runs (53 atoms): 332 to 439 s each on 8 vCPUs (AMD EPYC, Intel Xeon).", "r²SCAN+rVV10 points that relax a cluster (first steps chosen on PET-OMat-S v1.0.0, corrected to them), in the DFT code (53 atoms): 547 s on 8 vCPUs (AMD EPYC).", "r²SCAN+rVV10 points that relax a cluster, with the search for lower states, in the DFT code, 3 runs (53 atoms): 1,206 to 5,051 s each on 16 vCPUs (AMD EPYC, Intel Xeon).", "r²SCAN+rVV10 points that relax a cluster, with the search for lower states (first steps chosen on PET-OMat-S v1.0.0, corrected to them), in the DFT code (53 atoms): 1,567 s on 16 vCPUs (Intel Xeon).", "PBEsol points that relax a cluster, with the search for lower states, in the DFT code (53 atoms): 674 s on 16 vCPUs (Intel Xeon).", "rev-vdW-DF2 points that relax a cluster, with the search for lower states, in the DFT code (53 atoms): 746 s on 16 vCPUs (AMD EPYC).", "r²SCAN+rVV10 single points of a cluster lifted off its slab, with the search for lower states, in the DFT code, 2 runs (5 atoms): 350 to 370 s each on 8 vCPUs (AMD EPYC 9755, Intel Xeon).", "PBEsol points that relax a cluster, with the search for lower states (first steps chosen on PET-OMat-S v1.0.0, corrected to them), in the DFT code (53 atoms): 573 s on 16 vCPUs (Intel Xeon).", "rev-vdW-DF2 points that relax a cluster, with the search for lower states (first steps chosen on PET-OMat-S v1.0.0, corrected to them), in the DFT code (53 atoms): 2,778 s on 16 vCPUs (Intel Xeon)."]}